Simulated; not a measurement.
{"formula": "RaMn2As2", "space_group": "I4/mmm", "property": "effective masses", "method": {"name": "r²SCAN+rVV10 without spin–orbit coupling or phonons, as the bare bands' conductivity masses, averaged over each edge's carriers at 300 K", "program": "The DFT code and BoltzTraP2 26.3.1", "known_error": "We have no test on magnets, whose masses depend strongly on the functional."}, "notes": ["A carrier's mass is the harmonic mean over directions.", "The distance to the next band is the least at one k-point, among the states within 0.1 eV of the edge.", "Spin–orbit coupling on its heavy atoms can change the masses markedly.", "The moments are held in their order, which a real crystal may have lost at 300 K. Another order, even of nearly the same energy, can halve or double a heavy mass.", "Coordinates of k are in the reciprocal axes of the conventional cell.", "The remaining notes are on the crystal's structure and ground state.", "Nearly all the compounds of Ra from which the hull is built are copies of like elements' compounds, so a missing competing phase is likelier than usual.", "Without a U, the gap in r²SCAN+rVV10 of a compound with moments on an open d shell can be several times too narrow.", "r²SCAN+rVV10 can choose the wrong magnetic order, or give one to a crystal that really has none."], "caution": "Some of these results are doubtful; see the notes after them.", "structure": {"cell": {"a": 4.182, "c": 13.655}, "sites": [["Ra", "2a", 0, 0, 0], ["Mn", "4d", 0, 0.5, 0.25], ["As", "4e", 0, 0, 0.3568]], "relaxed_in": "r²SCAN+rVV10", "starting_structure": "a guess, made by putting other elements into another crystal's structure, with its cell estimated from like compounds, by learned potentials and a fit to DFT's volumes"}, "values": {"electron_mass_mₑ": 0.44, "electron_masses_by_direction_mₑ": {"in the ab plane": 0.35, "along c": 0.82}, "electron_density_of_states_mass_mₑ": 0.83, "effective_density_of_conduction_states_at_300_K_per_cm3": 1.9e+19, "conduction_bottom_at": "near k = (0, 0, 0.72)", "distance_to_the_next_conduction_band_of_its_spin_eV": 0.12, "hole_mass_mₑ": 0.94, "hole_masses_by_direction_mₑ": {"in the ab plane": 1.6, "along c": 0.51}, "hole_density_of_states_mass_mₑ": 1.6, "effective_density_of_valence_states_at_300_K_per_cm3": 5.1e+19, "valence_top_at": "near k = (0.04, 0.03, 0)", "distance_to_the_next_valence_band_of_its_spin_eV": 0.05}, "ground_state": {"method": "r²SCAN+rVV10", "program": "dft", "energy_above_hull_meV_per_atom": 0, "magnetic_order": "antiferromagnetic"}, "notes_on_the_results": {"notes": ["HSE06 puts the conduction bottom at zone-boundary point k = (0, 0, 1), so the electrons' masses may differ from these."]}, "run_times": {"this_property": ["r²SCAN+rVV10 single point with band energies, 2 runs (5 atoms, 400 k-points, spin-polarised): 45 s (bands at 1 k-point) and 58 s (bands at 48 k-points) on 4 vCPUs (AMD EPYC).", "r²SCAN+rVV10 single point with band energies, 5 runs (5 atoms, 400 k-points, spin-polarised): from 27 s (bands at 191 k-points) to 41 s (bands at 320 k-points) on 16 vCPUs, summing to 2.7 min.", "BoltzTraP2, band interpolation and Boltzmann transport (5 atoms, 10 bands, 665 irreducible k-points): 38 s on 4 vCPUs (AMD EPYC).", "Together these used 53 vCPU-minutes."]}}